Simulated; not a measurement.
{"material": "P-6m2 WC(10-11) on P4₂/n Ag₄SiO₄(101)", "family": "metals on semiconductors and insulators", "design": {"substrate": "Ag4SiO4", "film": "WC", "fit": 1}, "method": "One abrupt interface between two stoichiometric slabs in vacuum, at 0 K, with the film strained to the substrate. Each crystal was relaxed beforehand in r²SCAN+rVV10 in VASP. The learned potential PET-MAD ranked its faces and endings, and with D3 chose the arrangement, and but for a ferromagnet set the film's thinning and inner displacements and each slab's far face, which DFT holds as they are. r²SCAN+rVV10 in our DFT code (PAW, 480 eV, dipole correction) relaxed up to 6 Å on each side of the interface, and the same atoms of each slab alone, for up to three pairs of endings. The values are those of the pair with the highest work of separation less what its two cuts cost in the potential. Band edges are those of the unstrained bulk crystals in HSE06, plus any spin–orbit shift from r²SCAN in VASP, lined up by the atoms' potentials in each slab's middle, and followed to the interface along any field there.", "check_against_measurements": {"summary": "The barriers were compared with published measurements on 249 pairs, whatever face was measured and with a pair's two barriers related by its measured gap, and were 0.45 eV off for electrons and 0.53 for holes (root mean square), with the largest misses on wide gaps. Their differences between two substrates under one metal beat predicting none, though for electrons only narrowly without the gaps of over 5 eV, but those between two metals on one substrate didn't: they were 0.44 eV off against 0.38, though 70% of those measured at 0.2 eV or more had the right sign. The works were compared with those of 62 pairs, mostly from liquid drops on ceramics or glass and then raised by 28% (the median by which the solid metals' calculated surface energies exceed their liquids' measured surface tensions), and were 0.76 J/m² too high on average, most of all on nitrides, SiC and diamond, and their differences were worse than predicting none (1.04 against 0.54 J/m²). The dipole is unchecked. Where two metals' barriers were calculated to differ by 0.65 eV or more, the measured difference was typically a third of that, so a ranking of metals is the calculation's, and may not hold in real contacts. The 25 electron barriers that were calculated at 0.6 eV or less, with 1.5 eV or more for holes, were 0.5 eV too low on average. About a fifth of the library was added after this comparison: most of its magnets, ordered alloys and semimetals, every crystal of over 24 atoms, and those with Pr, Nd or a noble gas. Eleven electron barriers with those metals, seven of them Cr's, were then 0.77 eV off, or 0.43 without Cr on BN, which was 2.2 eV too low. Three more were stopped unfinished.", "properties": {"electron barrier": {"bar": "missed, with an error in a change of substrate of 0.63 eV, against a bar of 0.40 and 1.31 for predicting no change", "least_change_taken_as_resolved": "0.65 eV"}, "hole barrier": {"bar": "missed, with an error in a change of substrate of 0.80 eV, against a bar of 0.40 and 1.71 for predicting no change", "least_change_taken_as_resolved": "0.8 eV"}}, "failed": {"a barrier's change between two metals on one substrate": "an error of 0.44 eV, against a bar of 0.40 and 0.38 for predicting no change", "work of separation": "an error in a change of 1.04 J/m², against a bar of 0.45 and 0.54 for predicting no change"}}, "warnings": ["Nothing tests whether the two crystals would react, or whether this interface could be grown. Other faces, endings or oxygen contents can give very different values."], "caution": "Some of these results are doubtful; see the notes after them.", "substrate": {"formula": "Ag4SiO4", "space_group": "P4_2/n", "lattice_lengths_A": [7.396, 7.396, 4.676], "face": "(101)", "cells_in_the_ending": 1, "outer_planes_before_relaxing": "AgO, Ag at 0.3 Å, AgO at 0.8 Å, AgO at 1.2 Å", "hse06_gap_eV": 1.8, "spin_orbit_coupling_included": true, "bare_ionisation_energy_eV": 6.04, "bare_electron_affinity_eV": 4.24}, "film": {"formula": "WC", "space_group": "P-6m2", "lattice_lengths_A": [2.905, 2.905, 2.833], "face": "(10-11)", "cells_in_the_ending": 1, "outer_planes_before_relaxing": "W, C at 0.3 Å, W at 1.9 Å, C at 2.2 Å", "bare_work_function_eV": 4.22}, "fit": "6 cells of WC(10-11) on 1 of Ag₄SiO₄(101), with [10-1-2] along [010], in 64.7 Å² and 192 atoms; the film is strained by +0.4% and −2.4% in the plane and +0.5% along its normal", "values": {"electron_barrier_eV": 0.44, "hole_barrier_eV": 1.35, "work_of_separation_J_per_m2": 3.31, "shortest_distance_across_A": 1.97, "interface_dipole_eV": -0.47}, "standard_errors": {"work_of_separation_J_per_m2": 0.02, "electron_barrier_eV": 0.04, "hole_barrier_eV": 0.04, "interface_dipole_eV": 0.12, "shortest_distance_across_A": 0.04}, "definitions": {"electron_barrier_eV": "The substrate's conduction edge less the Fermi level.", "hole_barrier_eV": "The Fermi level less the substrate's valence edge.", "work_of_separation_J_per_m2": "The energy to part the interface into two relaxed slabs, with the film still strained.", "shortest_distance_across_A": "The shortest distance between an atom of the substrate and one of the film.", "interface_dipole_eV": "How far joining raises the film's levels against the substrate's, from where a common vacuum level puts them.", "standard_errors": "Rough allowances for tied endings, a field in a slab or charge in r²SCAN's bands. They aren't statistical, and leave out the method's own error."}, "search": ["the learned potential PET-MAD, with D3's dispersion, relaxed 32 placings of 2 pairs of endings, and has a work of separation of 3.27 J/m² for this one", "Ag₄SiO₄ ends, before relaxing and in one cell of its face, in AgO, Ag at 0.3 Å, AgO at 0.8 Å, AgO at 1.2 Å", "WC ends, before relaxing and in one cell of its face, in W, C at 0.3 Å, W at 1.9 Å, C at 2.2 Å"], "other_endings": ["in the same DFT with Ag₄SiO₄ ending in Ag, AgO at 0.8 Å, AgO at 1.3 Å, AgO at 1.7 Å, which ranks 0.02 J/m² behind: electron barrier 0.36 eV, hole barrier 1.43 eV, dipole −0.23 eV and work of separation 3.35 J/m²", "another pair of endings ties with the first, in this ranking or in the potential's alone, so its values could have come first"], "bonding": "shortest distance across 1.97 Å (W–O, the film's atom first); contacts within 1.17 times their covalent radii and 0.7 Å of both atoms' shortest: W–O 7.7 per nm² at 1.97–2.10 Å, C–Ag 3.1 per nm² at 2.38–2.48 Å, W–Ag 9.3 per nm² at 2.71–2.79 Å", "structure": {"cell_A": [[7.396, 0.0, 0.0], [0.0, 8.75, 0.0], [0.0, 0.0, 50.4]], "symbols": "Ag O Ag O Ag Ag O O Si Si O O Ag Ag O Ag O Ag Ag O Ag O Ag Ag O O Si Si O O Ag Ag O Ag O Ag Ag O Ag O Ag Ag O O Si Si O O Ag Ag O Ag O Ag Ag O Ag O Ag Ag O O Si Si O O Ag Ag O Ag O Ag Ag O Ag O Ag Ag O O Si Si O O Ag Ag O Ag O Ag Ag O Ag O Ag Ag O O Si Si O O Ag Ag O Ag O Ag C W C W C W C W C W C W C W C W C W C W C W C W C W C W C W C W C W C W C W C W C W C W C W C W C W C W C W C W C W C W C W C W C W C W C W C W C W C W C W C W C W C W", "substrate_atoms": 108, "positions_from_the_learned_potential_A": [[5.05, 5.01, 7.54], [0.76, 3.26, 7.31], [1.62, 1.44, 7.49], [2.46, 8.32, 7.66], [4.14, 2.47, 8.26], [0.98, 6.98, 8.24], [4.98, 0.31, 8.16], [7.09, 5.39, 8.57], [0.15, 3.79, 8.7], [3.74, 8.16, 8.7], [4.18, 6.6, 8.83], [6.18, 2.99, 9.13], [2.92, 4.98, 9.4], [6.53, 0.44, 9.58], [1.25, 3.72, 9.92], [2.34, 1.92, 10.29], [3.21, 8.69, 10.18], [6.15, 6.16, 10.4], [5.09, 3.38, 10.94], [0.45, 0.69, 11.23], [1.32, 7.49, 11.34], [2.42, 5.73, 11.68], [4.53, 0.24, 11.8], [0.8, 4.44, 12.22], [4.97, 6.5, 12.16], [6.9, 2.8, 12.59], [0.0, 1.25, 12.7], [3.7, 5.62, 12.7], [4.19, 4.06, 12.81], [6.14, 0.33, 13.22], [2.9, 2.44, 13.22], [6.59, 6.61, 13.55], [1.26, 1.17, 13.74], [2.41, 8.17, 14.08], [3.21, 6.19, 14.15], [6.11, 3.59, 14.41], [4.99, 0.78, 14.94], [0.49, 6.93, 15.2], [1.29, 4.95, 15.27], [2.44, 3.2, 15.6], [4.5, 6.51, 15.79], [0.8, 1.93, 16.12], [4.95, 4.03, 16.13], [6.9, 0.3, 16.54], [0.0, 7.5, 16.65], [3.7, 3.12, 16.65], [4.19, 1.56, 16.76], [6.14, 6.59, 17.17], [2.9, 8.69, 17.17], [6.59, 4.11, 17.5], [1.26, 7.42, 17.7], [2.41, 5.67, 18.03], [3.21, 3.69, 18.1], [6.11, 1.09, 18.36], [4.99, 7.03, 18.89], [0.49, 4.43, 19.15], [1.29, 2.45, 19.22], [2.44, 0.7, 19.56], [4.5, 4.01, 19.75], [0.8, 8.18, 20.08], [4.95, 1.53, 20.08], [6.9, 6.55, 20.49], [0.0, 5.0, 20.6], [3.7, 0.62, 20.6], [4.19, 7.82, 20.71], [6.14, 4.09, 21.12], [2.9, 6.19, 21.13], [6.59, 1.61, 21.46], [1.26, 4.92, 21.65], [2.41, 3.17, 21.98], [3.21, 1.19, 22.06], [6.11, 7.34, 22.31], [4.99, 4.53, 22.84], [0.49, 1.93, 23.1], [1.29, 8.7, 23.17], [2.44, 6.95, 23.51], [4.5, 1.51, 23.7], [0.8, 5.68, 24.03], [4.95, 7.79, 24.03], [6.9, 4.06, 24.44], [0.0, 2.5, 24.55], [3.7, 6.87, 24.55], [4.19, 5.32, 24.67], [6.16, 1.58, 25.06], [2.84, 3.77, 25.12], [6.91, 7.99, 25.31], [1.26, 2.4, 25.62], [2.07, 0.47, 25.99], [3.2, 7.41, 26.03], [6.13, 5.25, 26.15], [4.83, 0.78, 26.73], [6.72, 6.44, 27.92], [1.38, 6.18, 26.79], [3.74, 4.94, 27.83], [3.28, 7.65, 28.33], [1.29, 3.46, 27.66], [5.95, 3.41, 27.95], [6.85, 0.33, 27.81], [6.64, 7.8, 28.74], [4.38, 3.53, 28.27], [3.51, 2.27, 27.72], [5.2, 7.84, 29.55], [2.46, 1.33, 29.42], [7.02, 4.82, 29.43], [0.36, 7.78, 29.99], [2.35, 5.32, 29.46], [4.23, 3.43, 29.99], [7.09, 1.95, 29.35], [0.04, 4.89, 43.09], [5.92, 3.43, 42.8], [5.39, 4.89, 41.23], [0.11, 4.89, 40.93], [7.0, 3.43, 39.33], [5.43, 4.89, 39.02], [4.92, 3.43, 37.44], [7.05, 3.43, 37.12], [6.54, 4.89, 35.54], [4.97, 3.43, 35.22], [0.78, 3.42, 33.64], [6.59, 4.89, 33.34], [6.13, 3.43, 31.82], [4.55, 1.99, 31.45], [3.73, 6.35, 43.09], [2.22, 4.89, 42.8], [1.69, 6.34, 41.23], [3.81, 6.35, 40.93], [3.3, 4.89, 39.33], [1.73, 6.35, 39.02], [1.22, 4.89, 37.44], [3.35, 4.89, 37.12], [2.84, 6.34, 35.53], [1.27, 4.89, 35.22], [4.46, 4.88, 33.63], [2.89, 6.34, 33.3], [2.39, 4.89, 31.77], [0.8, 3.42, 31.46], [0.04, 7.81, 43.09], [5.92, 6.35, 42.8], [5.39, 7.8, 41.23], [0.11, 7.8, 40.93], [7.0, 6.34, 39.33], [5.43, 7.8, 39.02], [4.92, 6.35, 37.44], [7.05, 6.34, 37.12], [6.54, 7.8, 35.54], [4.96, 6.35, 35.23], [0.77, 6.35, 33.63], [6.56, 7.8, 33.31], [6.06, 6.32, 31.79], [4.55, 4.87, 31.46], [3.73, 0.51, 43.09], [2.22, 7.81, 42.8], [1.69, 0.51, 41.23], [3.81, 0.51, 40.93], [3.3, 7.8, 39.33], [1.73, 0.51, 39.02], [1.22, 7.8, 37.44], [3.35, 7.8, 37.12], [2.84, 0.51, 35.53], [1.27, 7.8, 35.22], [4.46, 7.8, 33.64], [2.89, 0.51, 33.3], [2.42, 7.8, 31.77], [0.78, 6.35, 31.45], [0.04, 1.97, 43.09], [5.92, 0.51, 42.8], [5.39, 1.97, 41.23], [0.11, 1.97, 40.93], [7.0, 0.51, 39.33], [5.43, 1.97, 39.02], [4.92, 0.51, 37.44], [7.05, 0.51, 37.12], [6.54, 1.96, 35.54], [4.96, 0.51, 35.22], [0.77, 0.5, 33.62], [6.59, 1.96, 33.33], [6.06, 0.53, 31.79], [4.48, 7.81, 31.36], [3.73, 3.43, 43.09], [2.22, 1.97, 42.8], [1.69, 3.43, 41.23], [3.81, 3.43, 40.93], [3.3, 1.97, 39.33], [1.73, 3.43, 39.02], [1.22, 1.97, 37.44], [3.35, 1.97, 37.12], [2.84, 3.43, 35.53], [1.27, 1.97, 35.22], [4.46, 1.97, 33.62], [2.89, 3.42, 33.31], [2.39, 1.96, 31.77], [0.79, 0.49, 31.43]], "relaxed_positions_A": [[5.05, 5.01, 7.54], [0.76, 3.26, 7.31], [1.62, 1.44, 7.49], [2.46, 8.32, 7.66], [4.14, 2.47, 8.26], [0.98, 6.98, 8.24], [4.98, 0.31, 8.16], [7.09, 5.39, 8.57], [0.15, 3.79, 8.7], [3.74, 8.16, 8.7], [4.18, 6.6, 8.83], [6.18, 2.99, 9.13], [2.92, 4.98, 9.4], [6.53, 0.44, 9.58], [1.25, 3.72, 9.92], [2.34, 1.92, 10.29], [3.21, 8.69, 10.18], [6.15, 6.16, 10.4], [5.09, 3.38, 10.94], [0.45, 0.69, 11.23], [1.32, 7.49, 11.34], [2.42, 5.73, 11.68], [4.53, 0.24, 11.8], [0.8, 4.44, 12.22], [4.97, 6.5, 12.16], [6.9, 2.8, 12.59], [0.0, 1.25, 12.7], [3.7, 5.62, 12.7], [4.19, 4.06, 12.81], [6.14, 0.33, 13.22], [2.9, 2.44, 13.22], [6.59, 6.61, 13.55], [1.26, 1.17, 13.74], [2.41, 8.17, 14.08], [3.21, 6.19, 14.15], [6.11, 3.59, 14.41], [4.99, 0.78, 14.94], [0.49, 6.93, 15.2], [1.29, 4.95, 15.27], [2.44, 3.2, 15.6], [4.5, 6.51, 15.79], [0.8, 1.93, 16.12], [4.95, 4.03, 16.13], [6.9, 0.3, 16.54], [0.0, 7.5, 16.65], [3.7, 3.12, 16.65], [4.19, 1.56, 16.76], [6.14, 6.59, 17.17], [2.9, 8.69, 17.17], [6.59, 4.11, 17.5], [1.26, 7.42, 17.7], [2.41, 5.67, 18.03], [3.21, 3.69, 18.1], [6.11, 1.09, 18.36], [4.99, 7.03, 18.89], [0.49, 4.43, 19.15], [1.29, 2.45, 19.22], [2.44, 0.7, 19.56], [4.5, 4.01, 19.75], [0.8, 8.18, 20.08], [4.95, 1.53, 20.08], [6.9, 6.55, 20.49], [0.0, 5.0, 20.6], [3.7, 0.62, 20.6], [4.19, 7.82, 20.71], [6.14, 4.09, 21.12], [2.9, 6.19, 21.13], [6.59, 1.61, 21.46], [1.26, 4.92, 21.65], [2.41, 3.17, 21.98], [3.21, 1.19, 22.06], [6.11, 7.34, 22.31], [4.99, 4.53, 22.84], [0.49, 1.93, 23.1], [1.29, 8.7, 23.17], [2.44, 6.95, 23.51], [4.5, 1.51, 23.7], [0.8, 5.68, 24.03], [4.95, 7.79, 24.03], [6.9, 4.06, 24.44], [0.0, 2.5, 24.55], [3.7, 6.87, 24.55], [4.19, 5.32, 24.67], [6.15, 1.58, 25.05], [2.86, 3.75, 25.14], [6.88, 8.0, 25.39], [1.27, 2.4, 25.6], [2.08, 0.48, 26.04], [3.19, 7.41, 26.02], [6.12, 5.24, 26.17], [4.86, 0.89, 26.82], [6.76, 6.42, 27.9], [1.42, 6.12, 26.78], [3.88, 5.06, 27.86], [3.34, 7.64, 28.3], [1.27, 3.46, 27.66], [5.96, 3.36, 27.91], [6.89, 0.3, 27.76], [6.66, 7.79, 28.73], [4.4, 3.59, 28.26], [3.45, 2.41, 27.64], [5.22, 7.83, 29.51], [2.49, 1.3, 29.39], [7.03, 4.81, 29.44], [0.39, 7.78, 29.97], [2.36, 5.36, 29.45], [4.24, 3.43, 29.96], [7.1, 1.95, 29.35], [0.02, 4.88, 43.06], [5.91, 3.42, 42.77], [5.37, 4.88, 41.2], [0.09, 4.88, 40.9], [6.99, 3.42, 39.3], [5.41, 4.88, 38.99], [4.91, 3.42, 37.41], [7.03, 3.42, 37.09], [6.53, 4.88, 35.52], [4.96, 3.42, 35.2], [0.77, 3.42, 33.63], [6.59, 4.89, 33.32], [6.12, 3.42, 31.83], [4.54, 1.98, 31.44], [3.72, 6.34, 43.06], [2.21, 4.88, 42.77], [1.68, 6.34, 41.2], [3.79, 6.34, 40.9], [3.29, 4.88, 39.3], [1.72, 6.34, 38.99], [1.21, 4.88, 37.41], [3.33, 4.88, 37.09], [2.84, 6.34, 35.51], [1.26, 4.88, 35.21], [4.47, 4.87, 33.61], [2.88, 6.34, 33.3], [2.39, 4.88, 31.79], [0.8, 3.41, 31.46], [0.02, 7.8, 43.06], [5.91, 6.34, 42.77], [5.37, 7.8, 41.2], [0.09, 7.8, 40.9], [6.99, 6.34, 39.3], [5.41, 7.8, 38.99], [4.91, 6.34, 37.41], [7.03, 6.34, 37.09], [6.53, 7.8, 35.51], [4.96, 6.34, 35.2], [0.76, 6.34, 33.62], [6.56, 7.8, 33.29], [6.06, 6.32, 31.77], [4.54, 4.87, 31.46], [3.72, 0.51, 43.06], [2.21, 7.8, 42.77], [1.68, 0.5, 41.2], [3.79, 0.5, 40.9], [3.29, 7.79, 39.3], [1.72, 0.5, 38.99], [1.21, 7.8, 37.41], [3.33, 7.79, 37.09], [2.83, 0.5, 35.51], [1.26, 7.8, 35.2], [4.46, 7.8, 33.62], [2.88, 0.5, 33.3], [2.43, 7.79, 31.78], [0.8, 6.34, 31.44], [0.02, 1.96, 43.06], [5.91, 0.51, 42.77], [5.37, 1.96, 41.2], [0.09, 1.96, 40.9], [6.99, 0.5, 39.3], [5.41, 1.96, 38.99], [4.91, 0.5, 37.41], [7.03, 0.5, 37.09], [6.53, 1.96, 35.52], [4.96, 0.5, 35.2], [0.77, 0.5, 33.61], [6.58, 1.95, 33.32], [6.07, 0.52, 31.78], [4.51, 7.81, 31.36], [3.72, 3.42, 43.06], [2.21, 1.97, 42.77], [1.68, 3.42, 41.2], [3.79, 3.42, 40.9], [3.29, 1.96, 39.3], [1.72, 3.42, 38.99], [1.21, 1.96, 37.41], [3.33, 1.96, 37.09], [2.83, 3.42, 35.51], [1.26, 1.96, 35.21], [4.47, 1.96, 33.61], [2.88, 3.42, 33.3], [2.39, 1.96, 31.78], [0.82, 0.49, 31.42]], "largest_force_eV_per_A": 0.072}, "notes_on_the_results": {"known_limit": "The crystals have begun to react or mix, which the values include, where atoms have lost at least half of their shortest bonds to their own crystal and are bonded to the other: 1 Ag of Ag₄SiO₄ (from O to C). Against measurements of liquid metals on crystals with a gap, this method's works of separation did worse than predicting no change. They are those of ideal, clean faces, and can be many times the measured ones, above all on diamond, SiC and nitrides. Where a line on other endings gives only their values, their warnings weren't printed. Such an ending may have a field, charge in its bands, next to no gap or rearranged atoms, as about half of those in a test of junctions did.", "warnings": ["The interface has rearranged, moving an atom of O in Ag₄SiO₄ by 2.3 Å. The work includes that, and another search could end elsewhere."]}, "run_times": ["structure search with the learned potential PET-MAD and D3 (192 atoms): 424 s on 16 vCPUs (Intel Xeon).", "r²SCAN+rVV10 potentials and edges of a bulk crystal in our DFT code (18 atoms): 8 s on 16 vCPUs (AMD EPYC).", "HSE06 band edges of a bulk crystal in our DFT code (18 atoms): 10 s on 16 vCPUs (AMD EPYC).", "r²SCAN+rVV10 relaxation of a slab in our DFT code, 5 runs (84 to 192 atoms): 66 to 549 s each on 16 vCPUs (AMD EPYC).", "r²SCAN+rVV10 single point of a slab in our DFT code, 5 runs (84 to 192 atoms): 63 to 1,316 s each on 16 vCPUs (AMD EPYC, Intel Xeon)."]}